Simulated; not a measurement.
{"material": "P-43m Cu₃NbS₄(110) on Pnma GdGaO₃(001)", "family": "junctions of semiconductors and insulators", "design": {"substrate": "GdGaO3", "film": "Cu3NbS4", "fit": 1}, "method": "One abrupt interface between two stoichiometric slabs in vacuum, at 0 K, with the film strained to the substrate. Indices are on the axes of each space group's standard setting. Each crystal was relaxed beforehand in r²SCAN+rVV10 in VASP. The learned potential PET-MAD ranked its faces and endings, and with D3 chose the arrangement, and but for magnetic metals and some other magnets set the film's thinning and inner displacements and each slab's far face, which DFT holds as they are. r²SCAN+rVV10 in our DFT code (PAW, 480 eV, dipole correction) relaxed up to 6 Å on each side of the interface, and the same atoms of each slab alone, for up to three pairs of endings. The values are those of the pair with the highest work of separation less the cost of its two cuts, which is the potential's less what the bare slabs gain in DFT. That pair's bare film is then compared, by its shape, with a table, made once beforehand, of the substrates that this library's calculations relaxed for the same cut of its face. Here the most like of them lies clearly above the lowest in a cell that tiles this one, of those with no more paired anions. So the film is also started from that lowest slab, strained to fit, and relaxed and run in the same way as the search's. It ends 0.23 J/m² lower, so the work of separation, the film's bare levels and the dipole are that film's. The field that carries the film's band edges to the interface in the joined cell is still fitted with the search's own film. Band edges are those of the unstrained bulk crystals in HSE06, plus any spin–orbit shift, lined up by the atoms' potentials in each slab's middle, and followed to the interface along any field there. The spin–orbit shifts of GdGaO₃ and Cu₃NbS₄ are from r²SCAN in VASP.", "check_against_measurements": {"summary": "The valence offsets were compared with published measurements on 103 pairs, whatever face was measured, and the conduction offsets on 40, many of them derived from measured gaps. They were 0.91 and 0.93 eV off (root mean square). Half of the valence offsets were within 0.38 eV, but 19 missed by over 1 eV, and the worst by 3.9 eV. Sorted afterwards, those with a face that is said to be made neutral by a partly filled plane, or with a warning of a field, did no better than predicting no change, and those with a gap of over 6 eV were about 1.2 eV off. The work and the dipole are unchecked. About a fifth of the library was added after this comparison: most of its magnets, ordered alloys and semimetals, every crystal of over 24 atoms, and those with Pr, Nd or a noble gas.", "properties": {"valence offset": {"bar": "missed, with a mean error in a change of 0.92 eV, against a bar of 0.35 and 1.76 for predicting no change", "least_change_taken_as_resolved": "0.95 eV"}, "conduction offset": {"bar": "missed, with a mean error in a change of 0.70 eV, against a bar of 0.35 and 1.42 for predicting no change", "least_change_taken_as_resolved": "0.95 eV"}}}, "known_limit": "Where our DFT code holds a lanthanide's 4f shell in the core, it uses pslibrary's PAW files with an added f projector. That projector was set by agreement with VASP, so a repeat in VASP isn't wholly independent.", "warnings": ["The 4f electrons of Gd are held in the core, as for a trivalent atom, by pslibrary's PAW files with an added f projector that was set by agreement with VASP.", "Nothing tests how far the two crystals would react in time, or whether this interface could be grown. Other faces, endings or oxygen contents can give very different values."], "caution": "Some of these results are doubtful; see the notes after them.", "substrate": {"formula": "GdGaO3", "space_group": "Pnma", "lattice_lengths_A": [5.528, 7.578, 5.285], "face": "(001)", "cells_in_the_ending": 1, "outer_planes_before_relaxing": "O₂, O at 0.5 Å, Gd₂Ga₂ at 1.0 Å, O at 1.6 Å", "on_the_relaxed_bare_face": "each element's outermost atom lies at a depth of 0.0 Å for O, 0.8 Å for Gd and 0.9 Å for Ga", "hse06_gap_eV": 5.82, "r2scan_rvv10_gap_without_spin_orbit_coupling_eV": 4.77, "spin_orbit_coupling_included": true, "bare_ionisation_energy_eV": 7.56, "bare_electron_affinity_eV": 1.74}, "film": {"formula": "Cu3NbS4", "space_group": "P-43m", "lattice_lengths_A": [5.448, 5.448, 5.448], "face": "(110)", "cells_in_the_ending": 1, "outer_planes_before_relaxing": "CuS, CuNbS₂ at 1.9 Å (the cut goes through a plane of Cu₂S₂, and leaves it partly filled, with CuS)", "on_the_relaxed_bare_face": "each element's outermost atom lies at a depth of 0.0 Å for S, 1.7 Å for Nb and 1.9 Å for Cu", "note": "The lattice lengths are the unstrained crystal's, and the bare levels the strained film's.", "hse06_gap_eV": 2.58, "r2scan_rvv10_gap_without_spin_orbit_coupling_eV": 1.81, "spin_orbit_coupling_included": true, "bare_ionisation_energy_eV": 7.51, "bare_electron_affinity_eV": 4.93}, "fit": "1 cell of Cu₃NbS₄(110) on 1 of GdGaO₃(001), with [001] along [100], in 41.9 Å² and 110 atoms; the film is strained by +1.5% and −1.6% in the plane and +0.5% along its normal", "values": {"valence_offset_eV": 1.94, "conduction_offset_eV": -1.3, "work_of_separation_J_per_m2": 1.0, "shortest_distance_across_A": 1.91, "interface_dipole_eV": 1.89, "alignment": "straddling (type I), with the lower conduction edge in Cu₃NbS₄ and the higher valence edge in Cu₃NbS₄"}, "standard_errors": {}, "definitions": {"valence_offset_eV": "The film's valence edge less the substrate's.", "conduction_offset_eV": "The film's conduction edge less the substrate's.", "work_of_separation_J_per_m2": "The energy to part the interface into two relaxed slabs, with the film still strained.", "shortest_distance_across_A": "The shortest distance between an atom of the substrate and one of the film.", "interface_dipole_eV": "How far joining raises the film's levels against the substrate's, from where a common vacuum level puts them."}, "search": ["the learned potential PET-MAD, with D3's dispersion, relaxed 32 placings, and has a work of separation of 1.34 J/m² for this one, against its own bare slabs", "GdGaO₃ ends, before relaxing and in one cell of its face, in O₂, O at 0.5 Å, Gd₂Ga₂ at 1.0 Å, O at 1.6 Å", "Cu₃NbS₄ ends, before relaxing and in one cell of its face, in CuS, CuNbS₂ at 1.9 Å (the cut goes through a plane of Cu₂S₂, and leaves it partly filled, with CuS)", "the potential has no spin, and was given Y in place of Gd"], "other_endings": [], "bonding": "shortest distance across 1.91 Å (Cu–O, the film's atom first); contacts within 1.17 times their covalent radii and 0.7 Å of both atoms' shortest: Cu–O 2.4 per nm² at 1.91 Å, Nb–O 2.4 per nm² at 2.22 Å, S–Ga 2.4 per nm² at 2.42 Å, S–Gd 4.8 per nm² at 2.84–2.99 Å", "structure": {"cell_A": [[5.528, 0.0, 0.0], [0.0, 7.578, 0.0], [0.0, 0.0, 50.4]], "symbols": "O O O Gd Ga Ga Gd O O O O O O Gd Ga Ga Gd O O O O O O Gd Ga Ga Gd O O O O O O Gd Ga Ga Gd O O O O O O Gd Ga Ga Gd O O O O O O Gd Ga Ga Gd O O O O O O Gd Ga Ga Gd O O O Cu S Cu Nb S S S Cu Cu S Cu Nb S S S Cu Cu S Cu Nb S S S Cu Cu S Cu Nb S S S Cu Cu S Cu Nb S S S Cu", "substrate_atoms": 70, "positions_from_the_learned_potential_A": [[1.83, 3.61, 6.53], [1.83, 0.18, 6.54], [0.12, 5.68, 6.95], [2.92, 1.9, 7.31], [0.16, 7.55, 7.44], [0.17, 3.82, 7.44], [2.43, 5.69, 7.34], [5.22, 1.9, 7.62], [3.9, 4.18, 8.39], [3.9, 7.19, 8.39], [1.07, 4.14, 9.1], [1.08, 7.22, 9.1], [2.54, 1.89, 9.45], [5.15, 5.68, 9.88], [2.78, 7.57, 10.0], [2.78, 3.8, 10.0], [0.34, 1.89, 10.11], [2.97, 5.68, 10.56], [4.41, 3.35, 11.05], [4.41, 0.44, 11.05], [1.66, 3.4, 11.59], [1.66, 0.39, 11.59], [0.17, 5.68, 12.11], [3.11, 1.89, 12.55], [0.0, 0.0, 12.64], [0.0, 3.79, 12.64], [2.42, 5.68, 12.72], [5.36, 1.89, 13.16], [3.87, 4.18, 13.68], [3.87, 7.19, 13.68], [1.11, 4.18, 14.23], [1.11, 7.19, 14.23], [2.6, 1.89, 14.75], [5.18, 5.68, 15.19], [2.76, 0.0, 15.28], [2.76, 3.79, 15.28], [0.35, 1.89, 15.37], [2.93, 5.68, 15.81], [4.42, 3.4, 16.33], [4.42, 0.39, 16.33], [1.66, 3.4, 16.87], [1.66, 0.39, 16.87], [0.17, 5.68, 17.39], [3.11, 1.89, 17.83], [0.0, 0.0, 17.92], [0.0, 3.79, 17.92], [2.42, 5.68, 18.01], [5.36, 1.89, 18.45], [3.84, 4.19, 18.91], [3.85, 7.19, 18.93], [1.12, 4.19, 19.52], [1.11, 7.19, 19.54], [2.55, 1.89, 20.01], [5.16, 5.68, 20.38], [2.78, 0.03, 20.57], [2.76, 3.76, 20.55], [0.36, 1.83, 20.64], [2.96, 5.68, 21.05], [4.48, 3.4, 21.37], [4.49, 0.29, 21.49], [1.72, 3.41, 22.28], [1.73, 0.39, 22.26], [0.25, 5.64, 22.56], [3.05, 1.94, 23.5], [5.45, 0.02, 23.13], [5.43, 3.76, 22.96], [2.5, 5.75, 23.16], [5.33, 1.92, 23.58], [3.84, 4.11, 24.0], [3.73, 7.43, 24.21], [4.62, 5.55, 43.4], [0.31, 7.33, 43.87], [1.63, 0.05, 41.96], [4.39, 0.13, 42.06], [3.04, 5.77, 41.86], [3.0, 1.94, 42.0], [0.18, 0.19, 40.15], [4.3, 2.04, 40.09], [4.42, 5.87, 40.01], [0.21, 3.93, 40.0], [1.63, 3.92, 38.12], [4.4, 3.92, 38.12], [3.04, 2.05, 38.11], [3.03, 5.79, 38.12], [0.21, 3.92, 36.24], [4.37, 5.81, 36.18], [4.38, 2.03, 36.18], [0.21, 0.13, 36.13], [1.63, 0.13, 34.25], [4.4, 0.13, 34.25], [3.04, 5.84, 34.24], [3.03, 2.0, 34.25], [0.21, 0.13, 32.36], [4.37, 2.02, 32.31], [4.38, 5.82, 32.31], [0.21, 3.92, 32.26], [1.63, 3.92, 30.38], [4.4, 3.92, 30.38], [3.04, 2.05, 30.37], [3.03, 5.79, 30.38], [0.22, 3.98, 28.49], [4.57, 6.0, 28.64], [4.24, 2.12, 28.27], [0.09, 0.36, 28.37], [1.68, 0.14, 26.87], [4.34, 0.01, 26.31], [3.06, 5.82, 27.0], [2.95, 1.95, 26.38], [0.73, 6.54, 25.19], [4.56, 5.06, 25.52]], "relaxed_positions_A": [[1.83, 3.61, 6.53], [1.83, 0.18, 6.54], [0.12, 5.68, 6.95], [2.92, 1.9, 7.31], [0.16, 7.55, 7.44], [0.17, 3.82, 7.44], [2.43, 5.69, 7.34], [5.22, 1.9, 7.62], [3.9, 4.18, 8.39], [3.9, 7.19, 8.39], [1.07, 4.14, 9.1], [1.08, 7.22, 9.1], [2.54, 1.89, 9.45], [5.15, 5.68, 9.88], [2.78, 7.57, 10.0], [2.78, 3.8, 10.0], [0.34, 1.89, 10.11], [2.97, 5.68, 10.56], [4.41, 3.35, 11.05], [4.41, 0.44, 11.05], [1.66, 3.4, 11.59], [1.66, 0.39, 11.59], [0.17, 5.68, 12.11], [3.11, 1.89, 12.55], [0.0, 0.0, 12.64], [0.0, 3.79, 12.64], [2.42, 5.68, 12.72], [5.36, 1.89, 13.16], [3.87, 4.18, 13.68], [3.87, 7.19, 13.68], [1.11, 4.18, 14.23], [1.11, 7.19, 14.23], [2.6, 1.89, 14.75], [5.18, 5.68, 15.19], [2.76, 0.0, 15.28], [2.76, 3.79, 15.28], [0.35, 1.89, 15.37], [2.93, 5.68, 15.81], [4.42, 3.4, 16.33], [4.42, 0.39, 16.33], [1.66, 3.4, 16.87], [1.66, 0.39, 16.87], [0.17, 5.68, 17.39], [3.11, 1.89, 17.83], [0.0, 0.0, 17.92], [0.0, 3.79, 17.92], [2.42, 5.68, 18.01], [5.36, 1.89, 18.45], [3.85, 4.17, 18.93], [3.86, 7.21, 18.95], [1.12, 4.17, 19.52], [1.11, 7.2, 19.53], [2.57, 1.89, 20.04], [5.17, 5.68, 20.41], [2.77, 0.03, 20.58], [2.75, 3.76, 20.56], [0.35, 1.83, 20.66], [2.92, 5.68, 21.03], [4.44, 3.4, 21.44], [4.44, 0.3, 21.57], [1.7, 3.43, 22.27], [1.7, 0.37, 22.25], [0.22, 5.63, 22.61], [3.07, 1.93, 23.47], [5.46, 0.01, 23.19], [5.43, 3.76, 23.01], [2.52, 5.75, 23.19], [5.38, 1.92, 23.62], [3.85, 4.1, 24.07], [3.74, 7.44, 24.27], [4.62, 5.58, 43.49], [0.32, 7.36, 43.95], [1.64, 0.08, 42.04], [4.4, 0.16, 42.14], [3.05, 5.8, 41.94], [3.01, 1.97, 42.08], [0.19, 0.21, 40.24], [4.31, 2.06, 40.17], [4.43, 5.9, 40.09], [0.22, 3.96, 40.08], [1.63, 3.95, 38.2], [4.4, 3.95, 38.2], [3.05, 2.08, 38.2], [3.04, 5.81, 38.2], [0.22, 3.95, 36.32], [4.38, 5.84, 36.27], [4.38, 2.06, 36.26], [0.22, 0.16, 36.21], [1.63, 0.16, 34.33], [4.4, 0.16, 34.33], [3.05, 5.87, 34.33], [3.04, 2.03, 34.33], [0.22, 0.16, 32.45], [4.38, 2.05, 32.4], [4.38, 5.85, 32.39], [0.22, 3.95, 32.34], [1.63, 3.95, 30.46], [4.4, 3.95, 30.46], [3.05, 2.08, 30.46], [3.04, 5.81, 30.46], [0.23, 3.99, 28.58], [4.53, 6.02, 28.7], [4.26, 2.13, 28.35], [0.12, 0.36, 28.46], [1.73, 0.16, 26.95], [4.37, 0.03, 26.39], [3.08, 5.81, 27.03], [2.97, 1.97, 26.45], [0.73, 6.58, 25.24], [4.59, 5.07, 25.54]], "largest_force_eV_per_A": 0.03}, "notes_on_the_results": {"warnings": ["Cu₃NbS₄'s bare levels, and so the dipole, are those of its partly filled plane, and may be far from a real surface's. So may the line-up, where the crystals hardly bond.", "The joined cell has rearranged, moving an atom of S in Cu₃NbS₄ by 1.4 Å, and another search could end elsewhere.", "Alone, the slab of Cu₃NbS₄ has rearranged, moving an atom of Cu by 4.1 Å. Its bare levels are that slab's, and the work is measured against it.", "The joined cell is the search's own, and wasn't started again from the lower bare film, so it may not be the lowest. A lower one would have a higher work, and could have another line-up and dipole.", "The comparison with measurements had each search's own bare slabs and joined cell, so it doesn't test a work that is found this way."]}, "run_times": ["structure search with the learned potential PET-MAD and D3 (110 atoms): 424 s on 16 vCPUs (AMD EPYC).", "r²SCAN+rVV10 potentials and edges of a bulk crystal in our DFT code (20 atoms): 6 s on 16 vCPUs (AMD EPYC).", "HSE06 band edges of a bulk crystal in our DFT code (20 atoms): 21 s on 60 vCPUs (AMD EPYC).", "r²SCAN+rVV10 potentials and edges of a bulk crystal in our DFT code (8 atoms): 8 s on 16 vCPUs (Intel Xeon).", "HSE06 band edges of a bulk crystal in our DFT code (8 atoms): 28 s on 16 vCPUs (AMD EPYC).", "r²SCAN+rVV10 relaxation of a slab in our DFT code, 2 runs (70 to 110 atoms): 206 to 907 s each on 16 vCPUs (AMD EPYC, Intel Xeon).", "r²SCAN+rVV10 single point of a slab in our DFT code, 2 runs (70 to 110 atoms): 72 to 578 s each on 16 vCPUs (AMD EPYC).", "r²SCAN+rVV10 relaxation of a slab in our DFT code (40 atoms): 37 s on 16 vCPUs (AMD EPYC).", "r²SCAN+rVV10 single point of a slab in our DFT code (40 atoms): 22 s on 16 vCPUs (AMD EPYC).", "r²SCAN+rVV10 relaxation of the film that starts from the table's slab in our DFT code (40 atoms): 35 s on 16 vCPUs (Intel Xeon).", "r²SCAN+rVV10 single point of the film that starts from the table's slab in our DFT code (40 atoms): 67 s on 16 vCPUs (Intel Xeon).", "HSE06 band edges of GdGaO₃, at listed points and over the zone, in our DFT code (20 atoms): 14 s on 16 vCPUs (Intel Xeon).", "HSE06 band edges of Cu₃NbS₄, at listed points and over the zone, in our DFT code (8 atoms): 17 s on 16 vCPUs (AMD EPYC)."]}